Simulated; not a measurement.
{"material": "Fm-3m RbI(110) on I-43d Bi₄Si₃O₁₂(110)", "family": "junctions of semiconductors and insulators", "design": {"substrate": "Bi4Si3O12", "film": "RbI", "fit": 1}, "method": "One abrupt interface between two stoichiometric slabs in vacuum, at 0 K, with the film strained to the substrate. Indices are on the axes of each space group's standard setting. Each crystal was relaxed beforehand in r²SCAN+rVV10 in VASP. The learned potential PET-MAD ranked its faces and endings, and with D3 chose the arrangement, and but for magnetic metals and some other magnets set the film's thinning and inner displacements and each slab's far face, which DFT holds as they are. r²SCAN+rVV10 in our DFT code (PAW, 480 eV, dipole correction) relaxed up to 6 Å on each side of the interface, and the same atoms of each slab alone, for up to three pairs of endings. The values are those of the pair with the highest work of separation less the cost of its two cuts, which is the potential's less what the bare slabs gain in DFT. Band edges are those of the unstrained bulk crystals in HSE06, plus any spin–orbit shift, lined up by the atoms' potentials in each slab's middle, and followed to the interface along any field there. The spin–orbit shifts of Bi₄Si₃O₁₂ are HSE06's own, on that build. They're how far the whole zone's edges move, against the mean potential, when the coupling is turned on. The spin–orbit shifts of RbI are from r²SCAN in VASP.", "check_against_measurements": {"summary": "The valence offsets were compared with published measurements on 103 pairs, whatever face was measured, and the conduction offsets on 40, many of them derived from measured gaps. They were 0.91 and 0.93 eV off (root mean square). Half of the valence offsets were within 0.38 eV, but 19 missed by over 1 eV, and the worst by 3.9 eV. Sorted afterwards, those with a face that is said to be made neutral by a partly filled plane, or with a warning of a field, did no better than predicting no change, and those with a gap of over 6 eV were about 1.2 eV off. The work and the dipole are unchecked. About a fifth of the library was added after this comparison: most of its magnets, ordered alloys and semimetals, every crystal of over 24 atoms, and those with Pr, Nd or a noble gas.", "properties": {"valence offset": {"bar": "missed, with a mean error in a change of 0.92 eV, against a bar of 0.35 and 1.76 for predicting no change", "least_change_taken_as_resolved": "0.95 eV"}, "conduction offset": {"bar": "missed, with a mean error in a change of 0.70 eV, against a bar of 0.35 and 1.42 for predicting no change", "least_change_taken_as_resolved": "0.95 eV"}}}, "known_limit": "Our DFT code often warns that a k-mesh, which is shifted off Γ, lacks the crystal's symmetry. For 107 bulk crystals with that warning, the HSE06 gaps were within 0.1 eV of VASP's. Its effect on the slabs is untested.", "warnings": ["Only those faces of Bi₄Si₃O₁₂ that have small cells were tried, so it may have one of lower energy.", "Nothing tests how far the two crystals would react in time, or whether this interface could be grown. Other faces, endings or oxygen contents can give very different values."], "caution": "Some of these results are doubtful; see the notes after them.", "substrate": {"formula": "Bi4Si3O12", "space_group": "I-43d", "lattice_lengths_A": [10.239, 10.239, 10.239], "face": "(110)", "cells_in_the_ending": 1, "outer_planes_before_relaxing": "O, Bi at 0.6 Å, O at 1.1 Å, BiSiO₂ at 1.7 Å (the cut goes through a plane of Bi₂, and leaves it partly filled, with Bi)", "on_the_relaxed_bare_face": "each element's outermost atom lies at a depth of 0.0 Å for O, 0.7 Å for Bi and 1.3 Å for Si", "hse06_gap_eV": 4.69, "r2scan_rvv10_gap_without_spin_orbit_coupling_eV": 4.54, "spin_orbit_coupling_included": true, "bare_ionisation_energy_eV": 7.23, "bare_electron_affinity_eV": 2.54}, "film": {"formula": "RbI", "space_group": "Fm-3m", "lattice_lengths_A": [7.315, 7.315, 7.315], "face": "(110)", "cells_in_the_ending": 1, "outer_planes_before_relaxing": "RbI, RbI at 2.6 Å", "on_the_relaxed_bare_face": "each element's outermost atom lies at a depth of 0.0 Å for I and 0.1 Å for Rb", "note": "The lattice lengths are the unstrained crystal's, and the bare levels the strained film's.", "hse06_gap_eV": 4.61, "r2scan_rvv10_gap_without_spin_orbit_coupling_eV": 4.42, "spin_orbit_coupling_included": true, "bare_ionisation_energy_eV": 5.93, "bare_electron_affinity_eV": 1.33}, "fit": "2 cells of RbI(110) on 1 of Bi₄Si₃O₁₂(110), with [1-12] along [1-1-1], in 74.1 Å² and 123 atoms; the film is strained by −1.0% and −1.0% in the plane and +0.8% along its normal", "values": {"valence_offset_eV": 0.56, "conduction_offset_eV": 0.47, "work_of_separation_J_per_m2": 0.59, "shortest_distance_across_A": 2.73, "interface_dipole_eV": -0.74, "alignment": "staggered (type II), with the lower conduction edge in Bi₄Si₃O₁₂ and the higher valence edge in RbI"}, "standard_errors": {}, "definitions": {"valence_offset_eV": "The film's valence edge less the substrate's.", "conduction_offset_eV": "The film's conduction edge less the substrate's.", "work_of_separation_J_per_m2": "The energy to part the interface into two relaxed slabs, with the film still strained.", "shortest_distance_across_A": "The shortest distance between an atom of the substrate and one of the film.", "interface_dipole_eV": "How far joining raises the film's levels against the substrate's, from where a common vacuum level puts them."}, "search": ["the learned potential PET-MAD, with D3's dispersion, relaxed 32 placings, and has a work of separation of 0.59 J/m² for this one", "Bi₄Si₃O₁₂ ends, before relaxing and in one cell of its face, in O, Bi at 0.6 Å, O at 1.1 Å, BiSiO₂ at 1.7 Å (the cut goes through a plane of Bi₂, and leaves it partly filled, with Bi)", "RbI ends, before relaxing and in one cell of its face, in RbI, RbI at 2.6 Å"], "other_endings": [], "bonding": "shortest distance across 2.73 Å (Rb–O, the film's atom first); contacts within 1.17 times their covalent radii and 0.7 Å of both atoms' shortest: Rb–O 12.1 per nm² at 2.73–3.34 Å, Rb–Si 2.7 per nm² at 3.26–3.41 Å, I–Bi 4.0 per nm² at 3.30–3.35 Å", "structure": {"cell_A": [[8.867, 0.0, 0.0], [-2.956, 8.36, 0.0], [0.0, 0.0, 50.4]], "symbols": "O Bi O Si O O Bi O O Si O O Bi O O Si O O Bi Bi O O Si O O Bi O O Si O O Bi O O Si O O Bi Bi O O Si O O Bi O O Si O O Bi O O Si O O Bi Bi O O Si O O Bi O O Si O O Bi O O Si O O Bi Bi O O Si O O Bi O O Si O O Bi O O Si O Bi O Rb I Rb I Rb I Rb I Rb I Rb I Rb I Rb I Rb I Rb I Rb I Rb I Rb I Rb I", "substrate_atoms": 95, "positions_from_the_learned_potential_A": [[-1.24, 4.66, 7.46], [5.41, 4.82, 8.18], [4.1, 3.22, 8.42], [-0.74, 3.81, 8.73], [-0.19, 2.3, 8.6], [6.65, 3.7, 9.5], [0.67, 7.05, 9.08], [4.18, 0.7, 9.33], [4.49, 8.1, 9.57], [3.81, 2.23, 9.67], [0.28, 4.7, 9.68], [2.23, 2.37, 10.11], [0.36, 1.0, 10.12], [4.86, 5.55, 10.26], [2.39, 6.4, 10.1], [3.93, 6.91, 10.48], [-0.51, 7.37, 10.79], [4.6, 2.64, 11.06], [6.09, 4.13, 11.65], [1.61, 4.24, 11.36], [0.07, 2.56, 11.86], [3.82, 7.35, 12.04], [-0.73, 6.8, 12.31], [6.55, 6.5, 12.52], [0.09, 5.42, 12.55], [4.89, 0.67, 12.58], [6.56, 2.07, 12.85], [4.52, 4.6, 13.1], [-0.73, 2.07, 13.24], [-0.2, 7.9, 13.39], [-0.2, 0.61, 13.66], [4.91, 6.95, 13.87], [2.12, 4.02, 13.91], [3.86, 2.05, 13.94], [3.69, 3.66, 14.14], [2.76, 8.21, 14.45], [-0.57, 3.07, 14.53], [0.48, 4.92, 15.04], [1.96, 0.74, 15.04], [-2.05, 7.25, 15.56], [4.24, 4.03, 15.63], [2.22, 7.84, 15.95], [2.38, 6.23, 16.14], [0.64, 8.2, 16.17], [6.39, 2.77, 16.21], [-1.68, 4.79, 16.42], [1.28, 3.72, 16.69], [-2.22, 6.27, 16.85], [6.04, 0.36, 17.01], [5.08, 6.29, 17.28], [3.43, 4.86, 17.49], [1.6, 1.25, 17.53], [8.03, 2.23, 17.56], [0.74, 2.61, 17.76], [5.34, 3.25, 18.07], [-1.35, 6.75, 18.15], [3.0, 0.0, 18.66], [7.43, 0.0, 18.66], [3.08, 6.75, 19.18], [0.91, 3.25, 19.25], [5.17, 2.61, 19.57], [3.6, 2.23, 19.76], [6.04, 1.25, 19.79], [-1.0, 4.86, 19.83], [0.64, 6.29, 20.04], [1.65, 0.38, 20.38], [2.21, 6.27, 20.47], [5.77, 3.7, 20.61], [2.74, 4.78, 20.86], [1.96, 2.75, 21.12], [5.11, 8.22, 21.19], [-2.01, 6.26, 21.18], [-2.19, 7.85, 21.42], [-0.25, 4.01, 21.66], [2.38, 7.18, 21.83], [6.41, 0.79, 22.31], [4.86, 4.97, 22.12], [3.94, 3.04, 22.66], [-1.69, 8.22, 22.94], [-0.72, 3.85, 23.22], [-0.67, 2.22, 23.5], [6.58, 4.29, 23.48], [0.69, 6.89, 23.56], [4.35, 0.69, 23.68], [4.33, 7.99, 23.98], [3.78, 2.17, 24.04], [0.25, 4.71, 24.16], [2.23, 2.16, 24.51], [0.51, 0.86, 24.68], [4.24, 5.29, 24.33], [2.21, 6.75, 25.02], [3.82, 6.77, 24.94], [4.71, 2.73, 25.26], [5.74, 4.52, 25.66], [4.57, 6.74, 26.35], [0.53, 5.36, 42.86], [3.48, 3.27, 42.94], [2.01, 1.18, 40.38], [-0.95, 3.27, 40.39], [0.52, 5.36, 37.75], [-2.44, 7.45, 37.75], [2.0, 1.18, 35.14], [-0.96, 3.27, 35.14], [0.52, 5.36, 32.53], [3.47, 3.27, 32.53], [2.35, 1.18, 29.96], [-0.43, 2.2, 28.08], [1.83, 4.32, 26.41], [4.59, 3.65, 28.61], [6.44, 1.18, 42.86], [-2.43, 7.45, 42.94], [4.96, 5.36, 40.38], [2.0, 7.45, 40.39], [6.43, 1.18, 37.75], [3.47, 3.27, 37.75], [4.95, 5.36, 35.14], [2.0, 7.45, 35.14], [6.43, 1.18, 32.53], [-2.44, 7.45, 32.53], [5.38, 6.98, 28.95], [2.07, 7.3, 30.1], [5.4, 0.59, 26.92], [-0.67, 7.16, 26.62]], "relaxed_positions_A": [[-1.24, 4.66, 7.46], [5.41, 4.82, 8.18], [4.1, 3.22, 8.42], [-0.74, 3.81, 8.73], [-0.19, 2.3, 8.6], [6.65, 3.7, 9.5], [0.67, 7.05, 9.08], [4.18, 0.7, 9.33], [4.49, 8.1, 9.57], [3.81, 2.23, 9.67], [0.28, 4.7, 9.68], [2.23, 2.37, 10.11], [0.36, 1.0, 10.12], [4.86, 5.55, 10.26], [2.39, 6.4, 10.1], [3.93, 6.91, 10.48], [-0.51, 7.37, 10.79], [4.6, 2.64, 11.06], [6.09, 4.13, 11.65], [1.61, 4.24, 11.36], [0.07, 2.56, 11.86], [3.82, 7.35, 12.04], [-0.73, 6.8, 12.31], [6.55, 6.5, 12.52], [0.09, 5.42, 12.55], [4.89, 0.67, 12.58], [6.56, 2.07, 12.85], [4.52, 4.6, 13.1], [-0.73, 2.07, 13.24], [-0.2, 7.9, 13.39], [-0.2, 0.61, 13.66], [4.91, 6.95, 13.87], [2.12, 4.02, 13.91], [3.86, 2.05, 13.94], [3.69, 3.66, 14.14], [2.76, 8.21, 14.45], [-0.57, 3.07, 14.53], [0.48, 4.92, 15.04], [1.96, 0.74, 15.04], [-2.05, 7.25, 15.56], [4.24, 4.03, 15.63], [2.22, 7.84, 15.95], [2.38, 6.23, 16.14], [0.64, 8.2, 16.17], [6.39, 2.77, 16.21], [-1.68, 4.79, 16.42], [1.28, 3.72, 16.69], [-2.22, 6.27, 16.85], [6.04, 0.36, 17.01], [5.08, 6.29, 17.28], [3.43, 4.86, 17.49], [1.6, 1.25, 17.53], [8.03, 2.23, 17.56], [0.74, 2.61, 17.76], [5.34, 3.25, 18.07], [-1.35, 6.75, 18.15], [3.0, 0.0, 18.66], [7.43, 0.0, 18.66], [3.08, 6.75, 19.18], [0.91, 3.25, 19.25], [5.17, 2.61, 19.57], [3.6, 2.23, 19.76], [6.04, 1.25, 19.79], [-1.0, 4.86, 19.83], [0.64, 6.29, 20.04], [1.63, 0.38, 20.34], [2.21, 6.26, 20.47], [5.77, 3.7, 20.61], [2.75, 4.78, 20.85], [1.96, 2.75, 21.11], [5.1, 8.21, 21.17], [-2.01, 6.25, 21.17], [-2.19, 7.85, 21.41], [-0.24, 4.0, 21.66], [2.38, 7.18, 21.83], [6.41, 0.76, 22.32], [4.86, 4.96, 22.13], [3.95, 3.04, 22.66], [-1.68, 8.23, 22.91], [-0.71, 3.84, 23.21], [-0.68, 2.22, 23.49], [6.59, 4.3, 23.48], [0.68, 6.9, 23.57], [4.35, 0.68, 23.7], [4.34, 7.98, 23.98], [3.78, 2.17, 24.04], [0.27, 4.7, 24.15], [2.23, 2.16, 24.5], [0.52, 0.86, 24.67], [4.25, 5.29, 24.35], [2.21, 6.76, 25.01], [3.83, 6.77, 24.95], [4.71, 2.74, 25.27], [5.77, 4.52, 25.66], [4.56, 6.75, 26.37], [0.37, 5.59, 42.91], [3.32, 3.51, 42.99], [1.84, 1.42, 40.43], [-1.12, 3.5, 40.44], [0.36, 5.6, 37.79], [-2.6, 7.69, 37.79], [1.83, 1.42, 35.19], [-1.12, 3.51, 35.19], [0.36, 5.6, 32.58], [3.31, 3.51, 32.58], [2.24, 1.37, 30.0], [-0.48, 2.21, 27.79], [1.89, 4.35, 26.37], [4.62, 3.67, 28.64], [6.28, 1.41, 42.91], [-2.59, 7.69, 42.99], [4.8, 5.6, 40.43], [1.84, 7.68, 40.44], [6.27, 1.42, 37.79], [3.31, 3.51, 37.79], [4.79, 5.6, 35.19], [1.83, 7.69, 35.19], [6.27, 1.42, 32.58], [-2.6, 7.69, 32.58], [5.31, 7.04, 28.97], [1.98, 7.46, 30.14], [5.32, 0.58, 26.9], [-0.7, 7.12, 26.61]], "largest_force_eV_per_A": 0.044}, "notes_on_the_results": {"warnings": ["Bi₄Si₃O₁₂'s bare levels, and so the dipole, are those of its partly filled plane, and may be far from a real surface's. So may the line-up, where the crystals hardly bond.", "The joined cell has rearranged, moving an atom of I in RbI by 2.6 Å, and another search could end elsewhere.", "Alone, the slab of Bi₄Si₃O₁₂ has rearranged, moving an atom of O by 1.2 Å, much as in the joined cell. Its bare levels are that slab's, and the work is measured against it.", "The comparison with measurements had no search of the whole zone, and took every spin–orbit shift from r²SCAN, so it doesn't test how the edges of Bi₄Si₃O₁₂ are found here."]}, "run_times": ["structure search with the learned potential PET-MAD and D3 (123 atoms): 855 s on 16 vCPUs (AMD EPYC).", "r²SCAN+rVV10 potentials and edges of a bulk crystal in our DFT code, 2 runs (2 to 38 atoms): 3 to 25 s each on 16 vCPUs (AMD EPYC).", "HSE06 band edges of a bulk crystal in our DFT code (38 atoms): 42 s on 60 vCPUs (AMD EPYC).", "HSE06 band edges of a bulk crystal in our DFT code (2 atoms): 5 s on 16 vCPUs (AMD EPYC).", "r²SCAN+rVV10 relaxation of a slab in our DFT code, 3 runs (28 to 123 atoms): 21 to 809 s each on 16 vCPUs (AMD EPYC, Intel Xeon).", "r²SCAN+rVV10 single point of a slab in our DFT code, 3 runs (28 to 123 atoms): 26 to 213 s each on 16 vCPUs (AMD EPYC).", "HSE06 band edges of Bi₄Si₃O₁₂, at listed points and over the zone, in our DFT code (38 atoms): 83 s on 16 vCPUs (Intel Xeon).", "HSE06 band edges of Bi₄Si₃O₁₂ over the zone, without and with spin–orbit coupling, each started from r²SCAN, in our DFT code (38 atoms): 3,776 s on 16 vCPUs (Intel Xeon).", "HSE06 band edges of RbI, at listed points and over the zone, in our DFT code (2 atoms): 14 s on 16 vCPUs (AMD EPYC)."]}